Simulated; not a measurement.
{"formula": "Ti6Sn2C", "space_group": "P-3m1", "property": "orbital make-up of the electronic states", "method": {"name": "r²SCAN, with Löwdin's projections of the states", "program": "our DFT code", "known_error": "In our tests on 61 crystals, our DFT code and VASP agreed within 0.05 eV on a centre and 1 point on a share nine times in ten, but another choice of orbitals often changes a share by 10 to 60% of itself, and typically moves a centre by 0.1 eV, or by 0.3 for an early metal's d and 0.7 for a metal's p."}, "notes": ["Our DFT code projects the states on free atoms' orbitals, made orthogonal by Löwdin's method, and our own script averages over energy, so counts and shares are approximate.", "A shell's centre is the mean energy of the middle 80% of its filled states, over all its element's atoms, and its marks are the means around their 10% and 90% points. Its count includes its share of the bonds, so a formally empty shell has one too.", "Energies are from the Fermi level, and states are counted down to −17 eV. A shell may have gaps between its marks, so its centre is a mean and needn't be a level. Weight in a distant band can pull a mark far out, and the centre too.", "Densities of states are of both spins, and are converged to about 5%, except beside narrow peaks and in dips. Those at the Fermi level are averaged over about 0.1 eV, so beside a steep edge they take in its tail.", "The rest of the states lies in shells that aren't named, such as most elements' outer s, or in no orbital, as between the atoms. Most metals' empty p shells aren't projected on, so their neighbours' counts and shares take in part of that weight.", "These states are calculated without spin–orbit coupling, which would split Sn 5p."], "caution": "The crystal's structure or ground state is in some doubt; see the notes after the results.", "values": {"filled_shells": {"Ti 3d": {"electrons_per_atom": 2.9, "centre_eV": -1.65, "lower_mark_eV": -4.7, "upper_mark_eV": -0.3}, "Sn 5s": {"electrons_per_atom": 1.4, "centre_eV": -8.38, "lower_mark_eV": -9.1, "upper_mark_eV": -6.1}, "Sn 5p": {"electrons_per_atom": 3.3, "centre_eV": -3.11, "lower_mark_eV": -4.9, "upper_mark_eV": -1.7}, "C 2p": {"electrons_per_atom": 3.4, "centre_eV": -3.82, "lower_mark_eV": -4.9, "upper_mark_eV": -2.4}}, "states_at_the_fermi_level_per_eV_per_atom": 0.57, "mean_states_per_eV_per_atom_in_ranges_from_the_fermi_level": {"−1.5 to 0 eV": 0.79, "−0.3 to 0 eV": 0.71, "0 to 0.3 eV": 0.9, "0 to 1.5 eV": 0.89}, "shares_at_the_fermi_level_percent": {"Ti 3d": 91, "Sn 5p": 2, "C 2p": 1, "the rest": 6}, "states_at_the_fermi_level_per_eV_per_atom_of_its_element": {"Ti 3d": 0.78, "Sn 5s": 0.003, "Sn 5p": 0.053, "C 2p": 0.048}}, "structure": {"cell": {"a": 5.928, "c": 4.868}, "sites": [["Ti", "6i", 0.1647, 0.8353, 0.2561], ["Sn", "2d", "1/3", "2/3", 0.7549], ["C", "1a", 0, 0, 0]], "relaxed_in": "r²SCAN", "starting_structure": "a guess, made by putting other elements into another crystal's structure, and relaxing or resizing it with learned potentials"}, "ground_state": {"method": "r²SCAN", "program": "our DFT code", "energy_above_hull_meV_per_atom": 7, "magnetic_order": "antiferromagnetic", "kind_of_order_is_decided_in_this_method": false}, "notes_on_the_results": {"notes": ["Within 1.5 eV of the Fermi level the density of states, per eV and atom and averaged over about 0.1 eV, is highest (1.37) at −0.75 eV. It stays above half of that from −1.03 to −0.12 eV. Within 1.5 eV of the Fermi level it is lowest (0.16) at −1.30 eV.", "The remaining notes are on the crystal's structure and ground state.", "Learned potentials relaxed some other structures of this formula and put them higher, and DFT didn't calculate them, so one may still be lower.", "The magnetic order is undecided, since the lowest states are too close to rank with confidence. DFT often gives a metal weak moments that the real one lacks, so this one's may not be real."]}, "run_times": {"this_property": ["Our DFT code, r²SCAN single point with density of states (9 atoms, 7×7×7 k-mesh, 2,366-point k-mesh for the density of states, spin-polarised): 76 s on 16 vCPUs (AMD EPYC)."]}}